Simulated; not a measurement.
{"series": "Paramagnetic pairs with F on a site of O in rock-salt MgO, at the charge 0", "what_changes": "its partner (a small v is a vacancy)", "about": "These values are gathered from the members' own records, and the series may have further members that aren't given here. A pair of members is compared in the methods that have both. The methods disagree on it if two put it in opposite orders, each by more than any stated margin, and it's otherwise too close to tell if one is within that margin. Signs are counted likewise. A percentage is null where the mean size is within the margin. Agreement between methods doesn't show that they're right.", "quantities": [{"quantity": "the principal hyperfine coupling of ²⁵Mg, for the shell and along the axis where it's largest in HSE06, in MHz", "methods_and_checks": ["These are calculated by DFT in VASP, in HSE06, a dielectric-dependent PBE0, r²SCAN and PBEsol, all at HSE06's static structure, with no spin–orbit coupling. Even in the hybrids, a small isotropic part can be off by tens of per cent or more for that reason, as each record's tests on radicals show. Each cell has one k-point. For the same spin density a coupling goes as 1/S. Against measured couplings, HSE06's median error in size was 7% for nuclei other than transition-metal guests' own, which passed our check, and 39% for those, which missed it: d³ and d⁵ ions were too small, and the d⁷ and d⁸ ions of Co, Ni and Cu too large."], "members": [{"member": "Sc_Mg, S = 1", "note": "another state is close", "HSE06": -36.9, "DD-PBE0": -37.6, "r²SCAN": -34.5, "PBEsol": -30.3}, {"member": "Ti_Mg, S = 3/2", "note": "the PAW file's error in its metal's a is large", "HSE06": -9.18, "DD-PBE0": -8.72, "r²SCAN": -9.07, "PBEsol": -9.44}, {"member": "v_Mg, S = 1/2", "HSE06": 6.39, "DD-PBE0": 5.96, "r²SCAN": 5.0, "PBEsol": 3.25}], "agreement": {"margin": 1.0, "all methods": {"on_each_member's_sign": {"agree": 3, "disagree": 0}, "on_each_pair's_order": {"agree": 3, "disagree": 0}}, "DD-PBE0 against HSE06": {"on_each_member's_sign": {"agree": 3, "disagree": 0}, "on_each_pair's_order": {"agree": 3, "disagree": 0}, "mean_difference": -0.223, "mean_absolute_difference_as_percent_of_the_mean_size": 3.0, "mean_absolute_difference_in_changes_between_members_as_percent_of_their_mean_size": 2.7}, "r²SCAN against HSE06": {"on_each_member's_sign": {"agree": 3, "disagree": 0}, "on_each_pair's_order": {"agree": 3, "disagree": 0}, "mean_difference": 0.373, "mean_absolute_difference_as_percent_of_the_mean_size": 7.4, "mean_absolute_difference_in_changes_between_members_as_percent_of_their_mean_size": 8.8}, "PBEsol against HSE06": {"on_each_member's_sign": {"agree": 3, "disagree": 0}, "on_each_pair's_order": {"agree": 3, "disagree": 0}, "mean_difference": 1.07, "mean_absolute_difference_as_percent_of_the_mean_size": 19.1, "mean_absolute_difference_in_changes_between_members_as_percent_of_their_mean_size": 22.5}}}, {"quantity": "the principal hyperfine coupling of ¹⁷O, for the shell and along the axis where it's largest in HSE06, in MHz", "methods_and_checks": ["These are calculated by DFT in VASP, in HSE06, a dielectric-dependent PBE0, r²SCAN and PBEsol, all at HSE06's static structure, with no spin–orbit coupling. Even in the hybrids, a small isotropic part can be off by tens of per cent or more for that reason, as each record's tests on radicals show. Each cell has one k-point. For the same spin density a coupling goes as 1/S. Against measured couplings, HSE06's median error in size was 7% for nuclei other than transition-metal guests' own, which passed our check, and 39% for those, which missed it: d³ and d⁵ ions were too small, and the d⁷ and d⁸ ions of Co, Ni and Cu too large."], "members": [{"member": "Sc_Mg, S = 1", "note": "another state is close", "HSE06": -56.3, "DD-PBE0": -57.7, "r²SCAN": -53.4, "PBEsol": -47.6}, {"member": "Ti_Mg, S = 3/2", "note": "the PAW file's error in its metal's a is large", "HSE06": -19.5, "DD-PBE0": -18.8, "r²SCAN": -20.3, "PBEsol": -19.1}, {"member": "v_Mg, S = 1/2", "HSE06": -279.0, "DD-PBE0": -303.0, "r²SCAN": -259.0, "PBEsol": -159.0}], "agreement": {"margin": 1.0, "all methods": {"on_each_member's_sign": {"agree": 3, "disagree": 0}, "on_each_pair's_order": {"agree": 3, "disagree": 0}}, "DD-PBE0 against HSE06": {"on_each_member's_sign": {"agree": 3, "disagree": 0}, "on_each_pair's_order": {"agree": 3, "disagree": 0}, "mean_difference": -8.23, "mean_absolute_difference_as_percent_of_the_mean_size": 7.4, "mean_absolute_difference_in_changes_between_members_as_percent_of_their_mean_size": 9.5}, "r²SCAN against HSE06": {"on_each_member's_sign": {"agree": 3, "disagree": 0}, "on_each_pair's_order": {"agree": 3, "disagree": 0}, "mean_difference": 7.37, "mean_absolute_difference_as_percent_of_the_mean_size": 6.7, "mean_absolute_difference_in_changes_between_members_as_percent_of_their_mean_size": 8.0}, "PBEsol against HSE06": {"on_each_member's_sign": {"agree": 3, "disagree": 0}, "on_each_pair's_order": {"agree": 3, "disagree": 0}, "mean_difference": 43.0, "mean_absolute_difference_as_percent_of_the_mean_size": 36.4, "mean_absolute_difference_in_changes_between_members_as_percent_of_their_mean_size": 46.1}}}]}